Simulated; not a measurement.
{"series": "Ordered monolayers: R = phenyl; bare Cu(100); 5.26 molecules per nm²", "what_changes": "the head", "about": "These values are gathered from the members' own records, and the series may have further members that aren't given here. A pair of members is compared in the methods that have both. The methods disagree on it if two put it in opposite orders, each by more than any stated margin, and it's otherwise too close to tell if one is within that margin. Signs are counted likewise. A percentage is null where the mean size is within the margin. Agreement between methods doesn't show that they're right.", "quantities": [{"quantity": "the energy of the equation, per molecule, in eV", "methods_and_checks": ["Plane-wave PAW DFT in VASP 6.6.1, at 0 K with no vibrations. rev-vdW-DF2 relaxed the structures, and r²SCAN+rVV10, optB88-vdW and BEEF-vdW are single points on those. These calculations missed our marks against measured monolayers, as their changes of work function are off by 69 to 87%, mostly too negative, and their energies are unchecked. A second, harder search of 55 random layers found a packing over 0.1 eV lower for 3 of them, by up to 0.3 eV (16%). It moved their changes of work function, which depend strongly on the packing, by about 0.14 eV (12%) on average, and by up to 1.6 eV."], "members": [{"member": "R–COOH → RCOO* + ½ H₂", "rev-vdW-DF2": -1.23, "r²SCAN+rVV10": -1.56, "optB88-vdW": -1.49, "BEEF-vdW": -0.76}, {"member": "R–C≡CH → RCC* + ½ H₂", "rev-vdW-DF2": -1.23, "r²SCAN+rVV10": -1.6, "optB88-vdW": -1.29, "BEEF-vdW": -0.56}, {"member": "R–NH₂ → RNH₂*", "note": "Not every molecule has a bond to the face, going by distances.", "rev-vdW-DF2": -0.79, "r²SCAN+rVV10": -0.91, "optB88-vdW": -0.96, "BEEF-vdW": -0.56}, {"member": "R–OH → RO* + ½ H₂", "rev-vdW-DF2": -0.69, "r²SCAN+rVV10": -0.94, "optB88-vdW": -0.9, "BEEF-vdW": -0.23}, {"member": "R–PO(OH)₂ → RPO₃* + H₂", "note": "This layer is overcrowded: in rev-vdW-DF2 that of 3.94 per nm², at -1.59 eV a molecule, is lower even per area.", "rev-vdW-DF2": -0.61, "r²SCAN+rVV10": -1.07, "optB88-vdW": -0.9, "BEEF-vdW": 0.18}, {"member": "R–PO(OH)₂ → RPO₃H* + ½ H₂", "note": "A proton has passed between the cell's heads, which hold 0 and 2 acidic H, so the equation gives only their average form.", "rev-vdW-DF2": -1.69, "r²SCAN+rVV10": -2.11, "optB88-vdW": -1.96, "BEEF-vdW": -0.88}, {"member": "R–SH → RS* + ½ H₂", "rev-vdW-DF2": -1.69, "r²SCAN+rVV10": -2.03, "optB88-vdW": -1.77, "BEEF-vdW": -1.09}, {"member": "R–SO₃H → RSO₃* + ½ H₂", "note": "This layer is overcrowded: in rev-vdW-DF2 that of 4.51 per nm², at -1.63 eV a molecule, is lower even per area.", "rev-vdW-DF2": -1.36, "r²SCAN+rVV10": -1.81, "optB88-vdW": -1.65, "BEEF-vdW": -0.71}], "agreement": {"margin": 0.1, "all methods": {"on_each_member's_sign": {"agree": 7, "disagree": 1}, "on_each_pair's_order": {"agree": 21, "disagree": 3, "too_close_to_tell": 4}}, "r²SCAN+rVV10 against rev-vdW-DF2": {"on_each_member's_sign": {"agree": 8, "disagree": 0}, "on_each_pair's_order": {"agree": 23, "disagree": 1, "too_close_to_tell": 4}, "mean_difference": -0.343, "mean_absolute_difference_as_percent_of_the_mean_size": 29.5, "mean_absolute_difference_in_changes_between_members_as_percent_of_their_mean_size": 25.8}, "optB88-vdW against rev-vdW-DF2": {"on_each_member's_sign": {"agree": 8, "disagree": 0}, "on_each_pair's_order": {"agree": 23, "disagree": 0, "too_close_to_tell": 5}, "mean_difference": -0.204, "mean_absolute_difference_as_percent_of_the_mean_size": 17.5, "mean_absolute_difference_in_changes_between_members_as_percent_of_their_mean_size": 21.1}, "BEEF-vdW against rev-vdW-DF2": {"on_each_member's_sign": {"agree": 7, "disagree": 1}, "on_each_pair's_order": {"agree": 22, "disagree": 0, "too_close_to_tell": 6}, "mean_difference": 0.585, "mean_absolute_difference_as_percent_of_the_mean_size": 50.4, "mean_absolute_difference_in_changes_between_members_as_percent_of_their_mean_size": 44.6}}}, {"quantity": "the change of work function, in eV", "methods_and_checks": ["Plane-wave PAW DFT in VASP 6.6.1, at 0 K with no vibrations. rev-vdW-DF2 relaxed the structures, and r²SCAN+rVV10, optB88-vdW and BEEF-vdW are single points on those. These calculations missed our marks against measured monolayers, as their changes of work function are off by 69 to 87%, mostly too negative, and their energies are unchecked. A second, harder search of 55 random layers found a packing over 0.1 eV lower for 3 of them, by up to 0.3 eV (16%). It moved their changes of work function, which depend strongly on the packing, by about 0.14 eV (12%) on average, and by up to 1.6 eV."], "members": [{"member": "R–COOH → RCOO* + ½ H₂", "rev-vdW-DF2": -1.28, "r²SCAN+rVV10": -1.33, "optB88-vdW": -1.25, "BEEF-vdW": -1.12}, {"member": "R–C≡CH → RCC* + ½ H₂", "rev-vdW-DF2": -1.66, "r²SCAN+rVV10": -1.71, "optB88-vdW": -1.66, "BEEF-vdW": -1.52}, {"member": "R–NH₂ → RNH₂*", "note": "Not every molecule has a bond to the face, going by distances.", "rev-vdW-DF2": -1.57, "r²SCAN+rVV10": -1.62, "optB88-vdW": -1.54, "BEEF-vdW": -1.49}, {"member": "R–OH → RO* + ½ H₂", "rev-vdW-DF2": -0.55, "r²SCAN+rVV10": -0.51, "optB88-vdW": -0.52, "BEEF-vdW": -0.36}, {"member": "R–PO(OH)₂ → RPO₃* + H₂", "note": "This layer is overcrowded: in rev-vdW-DF2 that of 3.94 per nm², at -1.59 eV a molecule, is lower even per area.", "rev-vdW-DF2": -0.11, "r²SCAN+rVV10": 0.02, "optB88-vdW": -0.04, "BEEF-vdW": 0.13}, {"member": "R–PO(OH)₂ → RPO₃H* + ½ H₂", "note": "A proton has passed between the cell's heads, which hold 0 and 2 acidic H, so the equation gives only their average form.", "rev-vdW-DF2": -1.66, "r²SCAN+rVV10": -1.7, "optB88-vdW": -1.63, "BEEF-vdW": -1.5}, {"member": "R–SH → RS* + ½ H₂", "rev-vdW-DF2": -1.61, "r²SCAN+rVV10": -1.66, "optB88-vdW": -1.58, "BEEF-vdW": -1.44}, {"member": "R–SO₃H → RSO₃* + ½ H₂", "note": "This layer is overcrowded: in rev-vdW-DF2 that of 4.51 per nm², at -1.63 eV a molecule, is lower even per area.", "rev-vdW-DF2": -1.74, "r²SCAN+rVV10": -1.79, "optB88-vdW": -1.7, "BEEF-vdW": -1.57}], "agreement": {"margin": 0.3, "all methods": {"on_each_member's_sign": {"agree": 7, "disagree": 0, "too_close_to_tell": 1}, "on_each_pair's_order": {"agree": 17, "disagree": 0, "too_close_to_tell": 11}}, "r²SCAN+rVV10 against rev-vdW-DF2": {"on_each_member's_sign": {"agree": 7, "disagree": 0, "too_close_to_tell": 1}, "on_each_pair's_order": {"agree": 17, "disagree": 0, "too_close_to_tell": 11}, "mean_difference": -0.015, "mean_absolute_difference_as_percent_of_the_mean_size": 4.5, "mean_absolute_difference_in_changes_between_members_as_percent_of_their_mean_size": 9.6}, "optB88-vdW against rev-vdW-DF2": {"on_each_member's_sign": {"agree": 7, "disagree": 0, "too_close_to_tell": 1}, "on_each_pair's_order": {"agree": 17, "disagree": 0, "too_close_to_tell": 11}, "mean_difference": 0.0325, "mean_absolute_difference_as_percent_of_the_mean_size": 2.6, "mean_absolute_difference_in_changes_between_members_as_percent_of_their_mean_size": 3.0}, "BEEF-vdW against rev-vdW-DF2": {"on_each_member's_sign": {"agree": 7, "disagree": 0, "too_close_to_tell": 1}, "on_each_pair's_order": {"agree": 17, "disagree": 0, "too_close_to_tell": 11}, "mean_difference": 0.164, "mean_absolute_difference_as_percent_of_the_mean_size": 12.9, "mean_absolute_difference_in_changes_between_members_as_percent_of_their_mean_size": 7.8}}}]}